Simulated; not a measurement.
{"material": "Pm-3m MgPd(100) on P-3m1 BaMg₂Bi₂(10-11)", "family": "metals on semiconductors and insulators", "design": {"substrate": "BaMg2Bi2", "film": "MgPd", "fit": 1}, "method": "One abrupt interface between two stoichiometric slabs in vacuum, at 0 K, with the film strained to the substrate. Indices are on the axes of each space group's standard setting. Each crystal was relaxed beforehand in r²SCAN+rVV10 in VASP. The learned potential PET-MAD ranked its faces and endings, and with D3 chose the arrangement, and but for magnetic metals and some other magnets set the film's thinning and inner displacements and each slab's far face, which DFT holds as they are. r²SCAN+rVV10 in our DFT code (PAW, 480 eV, dipole correction) relaxed up to 6 Å on each side of the interface, and the same atoms of each slab alone, for up to three pairs of endings. The values are those of the pair with the highest work of separation less the cost of its two cuts, which is the potential's less what the bare slabs gain in DFT. Band edges are those of the unstrained bulk crystals in HSE06, plus any spin–orbit shift, lined up by the atoms' potentials in each slab's middle, and followed to the interface along any field there. The spin–orbit shifts of BaMg₂Bi₂ are HSE06's own, on that build. They're how far the whole zone's edges move, against the mean potential, when the coupling is turned on.", "check_against_measurements": {"summary": "The barriers were compared with published measurements on 249 pairs, whatever face was measured and with a pair's two barriers related by its measured gap, and were 0.45 eV off for electrons and 0.53 for holes (root mean square), with the largest misses on wide gaps. Their differences between two substrates under one metal beat predicting none, though for electrons only narrowly without the gaps of over 5 eV, but those between two metals on one substrate didn't: they were 0.44 eV off against 0.38, though 70% of those measured at 0.2 eV or more had the right sign. The works were compared with those of 62 pairs, mostly from liquid drops on ceramics or glass and then raised by 28% (the median by which the solid metals' calculated surface energies exceed their liquids' measured surface tensions), and were 0.76 J/m² too high on average, most of all on nitrides, SiC and diamond, and their differences were worse than predicting none (1.04 against 0.54 J/m²). The dipole is unchecked. Where two metals' barriers were calculated to differ by 0.65 eV or more, the measured difference was typically a third of that, so a ranking of metals is the calculation's, and may not hold in real contacts. The 25 electron barriers that were calculated at 0.6 eV or less, with 1.5 eV or more for holes, were 0.5 eV too low on average. About a fifth of the library was added after this comparison: most of its magnets, ordered alloys and semimetals, every crystal of over 24 atoms, and those with Pr, Nd or a noble gas. Eleven electron barriers with those metals, seven of them Cr's, were then 0.77 eV off, or 0.43 without Cr on BN, which was 2.2 eV too low. Three more were stopped unfinished.", "properties": {"electron barrier": {"bar": "missed, with an error in a change of substrate of 0.63 eV, against a bar of 0.40 and 1.31 for predicting no change", "least_change_taken_as_resolved": "0.65 eV"}, "hole barrier": {"bar": "missed, with an error in a change of substrate of 0.80 eV, against a bar of 0.40 and 1.71 for predicting no change", "least_change_taken_as_resolved": "0.8 eV"}}, "failed": {"a barrier's change between two metals on one substrate": "an error of 0.44 eV, against a bar of 0.40 and 0.38 for predicting no change", "work of separation": "an error in a change of 1.04 J/m², against a bar of 0.45 and 0.54 for predicting no change"}}, "known_limit": "Against measurements of liquid metals on crystals with a gap, this method's works of separation did worse than predicting no change. They are those of ideal, clean faces, and can be many times the measured ones, above all on diamond, SiC and nitrides.", "warnings": ["Nothing tests how far the two crystals would react in time, or whether this interface could be grown. Other faces, endings or oxygen contents can give very different values."], "caution": "Some of these results are doubtful; see the notes after them.", "substrate": {"formula": "BaMg2Bi2", "space_group": "P-3m1", "lattice_lengths_A": [4.86, 4.86, 8.248], "face": "(10-11)", "cells_in_the_ending": 1, "outer_planes_before_relaxing": "Mg, BaBi at 1.0 Å, Bi at 1.3 Å, Mg at 2.2 Å", "on_the_relaxed_bare_face": "each element's outermost atom lies at a depth of 0.0 Å for Mg, 0.3 Å for Bi and 0.6 Å for Ba", "hse06_gap_eV": 0.49, "r2scan_rvv10_gap_without_spin_orbit_coupling_eV": 1.05, "spin_orbit_coupling_included": true, "bare_ionisation_energy_eV": 3.27, "bare_electron_affinity_eV": 2.78}, "film": {"formula": "MgPd", "space_group": "Pm-3m", "lattice_lengths_A": [3.142, 3.142, 3.142], "face": "(100)", "cells_in_the_ending": 1, "outer_planes_before_relaxing": "Pd, Mg at 1.6 Å", "on_the_relaxed_bare_face": "each element's outermost atom lies at a depth of 0.0 Å for Pd and 1.4 Å for Mg", "note": "The lattice lengths are the unstrained crystal's, and the bare levels the strained film's.", "bare_work_function_eV": 4.55}, "fit": "9 cells of MgPd(100) on 2 of BaMg₂Bi₂(10-11), with [010] along [2-1-1-3], in 90.0 Å² and 132 atoms; the film is strained by +4.7% and −3.2% in the plane and −0.2% along its normal", "values": {"electron_barrier_eV": 0.42, "hole_barrier_eV": 0.07, "work_of_separation_J_per_m2": 1.67, "shortest_distance_across_A": 2.5, "interface_dipole_eV": 1.35}, "standard_errors": {}, "definitions": {"electron_barrier_eV": "The substrate's conduction edge less the Fermi level.", "hole_barrier_eV": "The Fermi level less the substrate's valence edge.", "work_of_separation_J_per_m2": "The energy to part the interface into two relaxed slabs, with the film still strained.", "shortest_distance_across_A": "The shortest distance between an atom of the substrate and one of the film.", "interface_dipole_eV": "How far joining raises the film's levels against the substrate's, from where a common vacuum level puts them."}, "search": ["the learned potential PET-MAD, with D3's dispersion, relaxed 32 placings of 2 pairs of endings, and has a work of separation of 1.74 J/m² for this one", "BaMg₂Bi₂ ends, before relaxing and in one cell of its face, in Mg, BaBi at 1.0 Å, Bi at 1.3 Å, Mg at 2.2 Å", "MgPd ends, before relaxing and in one cell of its face, in Pd, Mg at 1.6 Å"], "other_endings": ["in the same DFT with MgPd ending in Mg, Pd at 1.6 Å, which ranks 1.02 J/m² behind: electron barrier 0.08 eV, hole barrier 0.41 eV, dipole +0.23 eV and work of separation 0.64 J/m², with a bare work function of 3.09 eV for MgPd and Mg–Mg nearest across (its joined cell's furthest atom, of Mg, moved 0.58 Å)"], "bonding": "shortest distance across 2.50 Å (Pd–Mg, the film's atom first); contacts within 1.17 times their covalent radii and 0.7 Å of both atoms' shortest: Pd–Mg 6.7 per nm² at 2.50–2.88 Å, Pd–Bi 8.9 per nm² at 2.78–2.99 Å, Pd–Ba 5.6 per nm² at 2.81–3.39 Å, Mg–Mg 2.2 per nm² at 3.09–3.19 Å, Mg–Ba 1.1 per nm² at 3.82 Å", "structure": {"cell_A": [[2.43, 9.26, 0.0], [-9.721, 0.0, 0.0], [0.0, 0.0, 46.08]], "symbols": "Mg Bi Ba Bi Mg Mg Bi Ba Bi Mg Mg Bi Ba Bi Mg Mg Bi Ba Bi Mg Mg Bi Ba Bi Mg Mg Bi Ba Bi Mg Mg Bi Ba Bi Mg Mg Bi Ba Bi Mg Mg Bi Ba Bi Mg Mg Bi Ba Bi Mg Mg Bi Ba Bi Mg Mg Bi Ba Bi Mg Mg Pd Mg Pd Mg Pd Mg Pd Mg Pd Mg Pd Mg Pd Mg Pd Mg Pd Mg Pd Mg Pd Mg Pd Mg Pd Mg Pd Mg Pd Mg Pd Mg Pd Mg Pd Mg Pd Mg Pd Mg Pd Mg Pd Mg Pd Mg Pd Mg Pd Mg Pd Mg Pd Mg Pd Mg Pd Mg Pd Mg Pd Mg Pd Mg Pd Mg Pd Mg Pd Mg Pd", "substrate_atoms": 60, "positions_from_the_learned_potential_A": [[-2.43, 4.9, 6.75], [-4.86, 6.36, 7.04], [-2.43, 8.95, 7.33], [-2.43, 2.22, 7.57], [-4.86, 3.63, 8.47], [-4.86, 6.78, 9.98], [-2.43, 8.27, 10.83], [-2.43, 1.61, 11.11], [-4.86, 4.19, 11.37], [-2.43, 5.66, 12.19], [-2.43, 8.73, 13.78], [-2.43, 0.94, 14.6], [-4.86, 3.52, 14.86], [-2.43, 6.1, 15.12], [-4.86, 7.57, 15.94], [-2.43, 1.38, 17.53], [-4.86, 2.85, 18.35], [-2.43, 5.43, 18.61], [-4.86, 8.02, 18.87], [-4.86, 0.22, 19.69], [-4.86, 3.3, 21.28], [-2.43, 4.76, 22.1], [-4.86, 7.33, 22.35], [-4.86, 0.64, 22.58], [-2.44, 2.11, 23.33], [-2.41, 5.32, 25.11], [-4.84, 6.91, 25.86], [-2.21, 9.16, 26.04], [-2.55, 2.66, 26.21], [-4.94, 4.39, 27.01], [-7.29, 4.9, 6.75], [-0.0, 6.36, 7.04], [-7.29, 8.95, 7.33], [-7.29, 2.22, 7.57], [-0.0, 3.63, 8.47], [0.0, 6.78, 9.98], [-7.29, 8.27, 10.83], [-7.29, 1.61, 11.11], [-0.0, 4.19, 11.37], [-7.29, 5.66, 12.19], [-7.29, 8.73, 13.78], [-7.29, 0.94, 14.6], [-0.0, 3.52, 14.86], [-7.29, 6.1, 15.12], [0.0, 7.57, 15.94], [-7.29, 1.38, 17.53], [0.0, 2.85, 18.35], [-7.29, 5.43, 18.61], [-0.0, 8.02, 18.87], [0.0, 0.22, 19.69], [-0.0, 3.3, 21.28], [-7.29, 4.76, 22.1], [0.0, 7.31, 22.42], [-0.01, 0.64, 22.61], [-7.3, 2.1, 23.31], [-7.22, 5.2, 25.06], [0.09, 6.52, 26.07], [-0.07, 0.01, 26.14], [-7.03, 2.41, 26.22], [0.17, 3.59, 26.9], [-2.38, 4.05, 39.33], [-4.27, 3.02, 37.86], [-2.38, 4.05, 36.26], [-4.27, 3.02, 34.7], [-2.37, 4.05, 33.14], [-4.23, 2.99, 31.62], [-2.39, 4.1, 29.96], [-4.13, 2.71, 28.67], [-5.35, 5.08, 39.33], [-7.24, 4.05, 37.86], [-5.35, 5.08, 36.26], [-7.24, 4.05, 34.7], [-5.34, 5.06, 33.15], [-7.25, 4.1, 31.59], [-5.28, 5.04, 30.01], [-7.23, 4.06, 28.54], [1.4, 6.11, 39.33], [-0.49, 5.08, 37.86], [1.4, 6.11, 36.26], [-0.49, 5.08, 34.7], [1.39, 6.1, 33.17], [-0.5, 5.12, 31.58], [1.45, 6.14, 29.98], [-0.55, 5.35, 28.6], [-3.19, 0.97, 39.33], [-2.65, 9.2, 37.86], [-3.19, 0.96, 36.26], [-2.65, 9.2, 34.7], [-3.18, 0.96, 33.17], [-2.69, 9.22, 31.67], [-3.11, 0.84, 30.14], [-2.73, 9.25, 28.81], [-6.16, 2.0, 39.33], [-8.05, 0.96, 37.86], [-6.16, 1.99, 36.26], [-8.05, 0.96, 34.7], [-6.17, 2.01, 33.16], [-8.08, 0.97, 31.61], [-6.19, 2.07, 30.11], [-8.01, 1.08, 28.58], [0.59, 3.02, 39.33], [-1.3, 1.99, 37.86], [0.59, 3.02, 36.26], [-1.3, 1.99, 34.7], [0.59, 3.04, 33.15], [-1.27, 1.99, 31.62], [0.55, 3.09, 30.02], [-1.3, 1.95, 28.61], [-1.57, 7.14, 39.33], [-3.46, 6.11, 37.86], [-1.57, 7.14, 36.26], [-3.46, 6.11, 34.7], [-1.57, 7.14, 33.17], [-3.48, 6.11, 31.62], [-1.63, 7.19, 30.11], [-3.5, 6.29, 28.47], [-4.54, 8.17, 39.33], [-6.43, 7.14, 37.86], [-4.54, 8.17, 36.26], [-6.43, 7.14, 34.7], [-4.56, 8.17, 33.16], [-6.44, 7.1, 31.62], [-4.64, 8.16, 30.05], [-6.31, 7.02, 28.44], [2.21, 9.2, 39.33], [0.32, 8.17, 37.86], [2.21, 9.19, 36.26], [0.32, 8.17, 34.7], [2.21, 9.19, 33.15], [0.36, 8.12, 31.63], [2.24, 9.13, 29.97], [0.26, 8.11, 28.53]], "relaxed_positions_A": [[-2.43, 4.9, 6.75], [-4.86, 6.36, 7.04], [-2.43, 8.95, 7.33], [-2.43, 2.22, 7.57], [-4.86, 3.63, 8.47], [-4.86, 6.78, 9.98], [-2.43, 8.27, 10.83], [-2.43, 1.61, 11.11], [-4.86, 4.19, 11.37], [-2.43, 5.66, 12.19], [-2.43, 8.73, 13.78], [-2.43, 0.94, 14.6], [-4.86, 3.52, 14.86], [-2.43, 6.1, 15.12], [-4.86, 7.57, 15.94], [-2.43, 1.38, 17.53], [-4.86, 2.85, 18.35], [-2.43, 5.43, 18.61], [-4.86, 8.02, 18.87], [-4.86, 0.22, 19.69], [-4.86, 3.3, 21.28], [-2.43, 4.76, 22.1], [-4.86, 7.34, 22.35], [-4.87, 0.64, 22.58], [-2.44, 2.1, 23.33], [-2.42, 5.32, 25.1], [-4.85, 6.93, 25.89], [-2.22, 9.18, 26.03], [-2.56, 2.66, 26.21], [-4.94, 4.38, 27.01], [-7.29, 4.9, 6.75], [-0.0, 6.36, 7.04], [-7.29, 8.95, 7.33], [-7.29, 2.22, 7.57], [-0.0, 3.63, 8.47], [0.0, 6.78, 9.98], [-7.29, 8.27, 10.83], [-7.29, 1.61, 11.11], [0.0, 4.19, 11.37], [-7.29, 5.66, 12.19], [-7.29, 8.73, 13.78], [-7.29, 0.94, 14.6], [0.0, 3.52, 14.86], [-7.29, 6.1, 15.12], [0.0, 7.57, 15.94], [-7.29, 1.38, 17.53], [0.0, 2.85, 18.35], [-7.29, 5.43, 18.61], [0.0, 8.02, 18.87], [0.0, 0.22, 19.69], [0.0, 3.3, 21.28], [-7.29, 4.76, 22.1], [0.0, 7.31, 22.41], [-0.02, 0.63, 22.6], [-7.31, 2.09, 23.3], [-7.24, 5.21, 25.07], [0.07, 6.54, 26.06], [-0.09, 0.02, 26.14], [-7.04, 2.41, 26.2], [0.16, 3.6, 26.89], [-2.38, 4.06, 39.37], [-4.27, 3.03, 37.9], [-2.38, 4.06, 36.3], [-4.27, 3.03, 34.74], [-2.36, 4.06, 33.17], [-4.21, 2.99, 31.62], [-2.38, 4.12, 29.96], [-4.12, 2.71, 28.68], [-5.35, 5.09, 39.37], [-7.24, 4.06, 37.9], [-5.35, 5.09, 36.3], [-7.24, 4.06, 34.74], [-5.34, 5.07, 33.18], [-7.25, 4.09, 31.6], [-5.29, 5.05, 30.01], [-7.22, 4.04, 28.52], [1.4, 6.12, 39.37], [-0.49, 5.09, 37.9], [1.4, 6.12, 36.3], [-0.49, 5.09, 34.74], [1.4, 6.1, 33.2], [-0.49, 5.12, 31.59], [1.47, 6.13, 29.97], [-0.53, 5.35, 28.6], [-3.19, 0.97, 39.37], [-2.65, 9.2, 37.9], [-3.19, 0.97, 36.3], [-2.65, 9.2, 34.74], [-3.17, 0.96, 33.2], [-2.69, 9.22, 31.67], [-3.09, 0.83, 30.14], [-2.72, 9.25, 28.8], [-6.16, 2.0, 39.37], [-8.05, 0.97, 37.9], [-6.16, 2.0, 36.3], [-8.05, 0.97, 34.74], [-6.17, 2.02, 33.19], [-8.08, 0.99, 31.61], [-6.19, 2.08, 30.11], [-7.99, 1.1, 28.58], [0.59, 3.03, 39.37], [-1.3, 2.0, 37.9], [0.59, 3.03, 36.3], [-1.3, 2.0, 34.74], [0.6, 3.04, 33.18], [-1.27, 2.01, 31.62], [0.56, 3.1, 30.02], [-1.3, 1.97, 28.6], [-1.57, 7.15, 39.37], [-3.46, 6.12, 37.9], [-1.57, 7.14, 36.3], [-3.46, 6.12, 34.74], [-1.57, 7.15, 33.19], [-3.48, 6.13, 31.62], [-1.62, 7.2, 30.1], [-3.51, 6.3, 28.47], [-4.54, 8.18, 39.37], [-6.43, 7.14, 37.9], [-4.54, 8.17, 36.3], [-6.43, 7.14, 34.74], [-4.56, 8.17, 33.19], [-6.43, 7.11, 31.63], [-4.64, 8.17, 30.05], [-6.31, 7.03, 28.43], [2.21, 9.2, 39.37], [0.32, 8.17, 37.9], [2.21, 9.2, 36.3], [0.32, 8.17, 34.74], [2.22, 9.2, 33.19], [0.37, 8.12, 31.64], [2.24, 9.15, 29.96], [0.27, 8.11, 28.52]], "largest_force_eV_per_A": 0.02}, "notes_on_the_results": {"warnings": ["The comparison with measurements had no search of the whole zone, and took every spin–orbit shift from r²SCAN, so it doesn't test how the edges of BaMg₂Bi₂ are found here."]}, "run_times": ["structure search with the learned potential PET-MAD and D3 (132 atoms): 115 s on 16 vCPUs (Intel Xeon).", "r²SCAN+rVV10 potentials and edges of a bulk crystal in our DFT code (5 atoms): 4 s on 16 vCPUs (AMD EPYC).", "HSE06 band edges of a bulk crystal in our DFT code (5 atoms): 9 s on 16 vCPUs (AMD EPYC).", "r²SCAN+rVV10 relaxation of a slab in our DFT code, 5 runs (60 to 132 atoms): 62 to 454 s each on 16 vCPUs (Intel Xeon).", "r²SCAN+rVV10 single point of a slab in our DFT code, 5 runs (60 to 132 atoms): 87 to 552 s each on 16 vCPUs (Intel Xeon).", "HSE06 band edges of BaMg₂Bi₂, at listed points and over the zone, in our DFT code (5 atoms): 14 s on 16 vCPUs (Intel Xeon).", "HSE06 band edges of BaMg₂Bi₂ over the zone, without and with spin–orbit coupling, each started from r²SCAN, in our DFT code (5 atoms): 392 s on 16 vCPUs (Intel Xeon)."]}